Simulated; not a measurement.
{"formula": "Sr6Ir5O15", "space_group": "R32", "property": "magnetic ground state among collinear orders", "method": {"name": "r²SCAN", "program": "The DFT code, and the DFT code for spin–orbit coupling, in r²SCAN's locally collinear form", "known_error": "On insulators without a U in our tests, it told rightly whether a magnet has a net moment or is an antiferromagnet in 124 of 135, missed measured ordered moments by 0.4 μB on average, and gave an order to 9 of 22 that really have none. Its competing phases and elements may have used any of our builds. Put on one zero, their energies agreed within 0.13 meV per atom in nine of ten, but about one magnetic run in fifty ended in another state."}, "notes": ["The moments are spins alone, and a site's is that within a sphere whose radius is about 0.4 of its atom's shortest bond. That holds only a third to three quarters of a 4d or 5d ion's spin.", "A label such as Ir1 counts that element's sites, in the structure's order.", "The values with spin–orbit coupling rest on a further run, with no atom moved and the spins started along c. All the others leave it out.", "The magnetic orders were compared without spin–orbit coupling, which is strong on Ir, and can change which is lowest."], "caution": "Some of these results are doubtful; see the notes after them.", "values": {"magnetic_order": "ferromagnetic", "kind_of_order_is_decided_in_this_method": false, "net_moment_μB_per_formula_unit": 1.0, "magnetisation_T": 0.033, "site_moments_μB": {"Ir1": 0.41, "Ir2": 0.04, "O3": [0.08, 0.05, 0.01]}, "with_spin_orbit": {"sizes_of_spin_moments_μB": {"Ir": {"from": 0.01, "to": 0.13}}, "net_spin_moment_μB_per_formula_unit": 0.29}, "without_it_on_the_same_k_points": {"sizes_of_spin_moments_μB": {"Ir": {"from": 0.0, "to": 0.42}}, "net_spin_moment_μB_per_formula_unit": 1.0}, "list_of_orders_from_another_structure_or_filling": [{"order": "spins opposed in all of the Ir1–Ir1 pairs at 7.12 Å", "energy_meV_per_magnetic_atom": -0.7}, {"order": "spins opposed in 1/3 of the Ir1–Ir1 pairs at 7.12 Å", "energy_meV_per_magnetic_atom": -0.6}, {"order": "spins opposed in 2/3 of the Ir1–Ir1 pairs at 7.12 Å", "energy_meV_per_magnetic_atom": -0.1}, {"order": "parallel spins", "energy_meV_per_magnetic_atom": 0}]}, "structure": {"cell": {"a": 9.604, "c": 13.398}, "sites": [["Sr", "9d", 0.6459, 0, 0], ["Sr", "9e", 0.3245, 0, 0.5], ["Ir", "3a", 0, 0, 0], ["Ir", "6c", 0, 0, 0.2113], ["Ir", "6c", 0, 0, 0.4061], ["O", "9e", 0.8317, 0, 0.5], ["O", "18f", 0.016, 0.1747, 0.6879], ["O", "18f", 0.038, 0.8705, 0.1086]], "relaxed_in": "r²SCAN", "starting_structure": "a guess, made by putting other elements into another crystal's structure, and relaxing or resizing it with learned potentials"}, "ground_state": {"method": "r²SCAN", "program": "The DFT code, and the DFT code for spin–orbit coupling, in r²SCAN's locally collinear form", "energy_above_hull_meV_per_atom": 46}, "notes_on_the_results": {"notes": ["By their coarse meshes of k-points, the list's energies can be several meV off.", "The runs in the list of orders had another structure, spin state or filling of the orbitals than the ground state, so their energies don't measure the coupling of its spins.", "The magnetic order is undecided, since the lowest states are too close to rank with confidence. One of them has opposed spins and no net moment, and the values are for another. The spins lie 7.1 Å or more apart and hardly couple, so they would be paramagnetic at all but the lowest temperatures.", "No state is clearly lower than this one, of those found from 23 collinear starts. The list's distances and energies, per magnetic atom, are from rougher runs with fewer k-points, on one structure close to the final one. With the two compared states relaxed and with the full k-points, the best other state lies 0.7 meV per magnetic atom lower. That is so slight that parallel spins are shown by convention. The atoms that count as magnetic here are 1/5 of the Ir.", "Parallel spins gain 98 meV per magnetic atom on leaving the crystal's symmetry, under which the electrons share a degenerate level's orbitals equally. That comes from filling some of those orbitals rather than others, together with the distortion, and mostly from the filling if the atoms hardly move.", "A distortion to a lower symmetry strains the crystal by up to 0.2% and shifts atoms by up to 0.05 Å, which is averaged out in the structure that is given. Before that averaging, Ir1 has 6 O (2 at 2.04, 2 at 2.05 and 2 at 2.10 Å).", "Holding a net 5 μB per Ir in place of 1 costs 2.7 eV with no atom moved, so that wasn't relaxed.", "Without a U, the gap in r²SCAN of a compound with moments on an open d shell can be several times too narrow.", "The two runs' gaps are 0.51 eV with the coupling and 0.46 eV without it, and the gap that is given adds that change to the ground state's own. With the coupling, single spins ended up to 87° from their starting order and axis, so its changes include that.", "With spin–orbit coupling, Ir's spin density can point many ways within each atom, and r²SCAN has no unique form for that. The run with it takes the locally collinear form, which follows the spin's direction at each point. The gap and Ir's spin can depend strongly on that choice, and on the code. The projected form, which is the DFT code's default and takes only the spin along one axis, tends to give narrower gaps, and the multicollinear form wider ones. None is known to be the most accurate.", "The integral of the spin density's size, whatever its direction, is 1.13 μB per formula unit with the coupling and 1.15 without it."]}}